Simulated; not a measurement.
{"property": "ideal biaxial strength", "host": "LiTaO3", "host_structure": "LiNbO3-type", "load": "biaxial tension in (1 1 -2 0)", "series": ["Ideal strengths of LiNbO3-type LiTaO3", "The ideal strength of LiNbO3-type crystals in biaxial tension in (1 1 -2 0)"], "definition": "The crystal is stretched equally along x and y, in (1 1 -2 0), as in a strained film. It is free along the normal, and its atoms relax. The stress is the mean of xx and yy. The x axis is along [1 -1 0 0]. The ideal strength is the first peak of the true stress against the engineering strain, along a path that keeps the cell's periodicity and the symmetry that the load leaves. It is an upper bound for a crystal with no defects, and real ones usually fail far below it.", "method": "r²SCAN, PBEsol and RPBE each relaxed the crystal and followed its own path, in VASP 6.6.1 (a patched build), in a cell of 10 atoms with 200 k-points and Gaussian smearing of 0.07 eV. All values are from plane waves to 600 eV and the PAW datasets Li_sv_GW, Ta_sv_GW and O_GW_new. Stresses were corrected for the basis's Pulay stress. An optimiser of ours relaxed whatever the load's symmetry leaves free, until what was left should change the stress by about 1% or 0.02 GPa, though a point, even the peak, can be some 6% high where the crystal is about to give way. The highest point was then nudged, within that symmetry, and relaxed again more tightly. A fall of under 2% or 0.03 GPa isn't counted as a peak. The peak is the highest calculated point, so its strain can be off by half a step, and its stress can be about 2% low. HSE06 is a single point at r²SCAN's peak, on 27 k-points. Its stress is the slope of its energy along that path, with r²SCAN's change to the finer mesh added, so it only estimates its own peak. The runs had no spin. r²SCAN's path was tested near its highest stress, and further back if it was unstable there. The test took the phonons by finite displacements (Phonopy), at the 2 wavevectors of a supercell of 20 atoms with 32 k-points, and long waves in every direction from the elastic constants under that stress. It misses instabilities at other wavevectors, and any that has healed by that strain. Wavevectors are in the conventional cell's reciprocal vectors. Gaps are those on the k-mesh. There is no spin–orbit coupling, zero-point motion or temperature.", "known_errors": "Values of this sort haven't been checked against measurements. In a sample of cases, a finer k-mesh with less smearing moved most peaks by under 1%, but several metals' by up to 7%. Where a curve pauses, the mesh can also decide whether that pause counts as the first peak, and so change the value severalfold. Single points in a second code, our DFT code, on the same structures gave most peak stresses within 2%, and all over 1 GPa within 6%. Where PBEsol's peak was estimated in the same way as HSE06's, as a test, it missed that functional's own by 1% at the median, but by over 10% in a few cases.", "doubts": ["Some of these results are doubtful; see the notes after them."], "peak_stress_GPa": {"r2SCAN": 17.0, "PBEsol": 16.4, "RPBE": 11.3, "HSE06": 16.3}, "agreement": "The methods span 5.7 GPa, or 37% of their mean size.", "strain_at_the_peak_percent": {"r2SCAN": 15.2, "PBEsol": 15.0, "RPBE": 12.9}, "how_the_path_ends": {"r2SCAN, PBEsol and RPBE": "The stress passes through a smooth peak."}, "earlier_instability": "In r²SCAN the path becomes unstable at about 6.7% strain and 13.6 GPa, which is 80% of its highest stress, by a long elastic wave that runs along about (1, -0.1, 0) in x, y and z and moves the atoms along (-0.1, 1, 0). Beyond that the crystal would leave this path. It may fail there, or turn into a less symmetric form that carries more, which wasn't followed.", "peak_stress_over_modulus_under_this_load_r2SCAN": 0.054, "unstrained_crystal": {"space_group": "R3c (161)", "conventional_cell_to_which_the_indices_refer": {"r2SCAN": {"a_ang": 5.136, "c_ang": 13.798, "gamma": 120.0}, "PBEsol": {"a_ang": 5.143, "c_ang": 13.776, "gamma": 120.0}, "RPBE": {"a_ang": 5.247, "c_ang": 14.043, "gamma": 120.0}}, "modulus_under_this_load_from_the_elastic_constants_r2SCAN_GPa": 316, "the_same_from_a_parabola_through_the_path's_first_three_points_r2SCAN_GPa": 315, "structure_r2SCAN": {"cell_ang": [[1.483, -4.599, 2.568], [-2.965, -4.599, 0.0], [1.483, -4.599, -2.568]], "atoms_ang": ["Li 0.000 -3.855 0.000", "Li 0.000 -10.754 0.000", "Ta 0.000 0.057 0.000", "Ta 0.000 -6.842 0.000", "O 0.162 -5.500 -1.565", "O 1.274 -5.500 0.922", "O -1.436 -5.500 0.642", "O -1.321 -7.799 -1.003", "O -0.208 -7.799 1.646", "O 1.529 -7.799 -0.642"]}}, "path_r2SCAN": {"columns": ["strain_percent", "stress_GPa", "energy_meV_per_atom", "volume_change_percent", "strain_along_z_percent", "the_Li–O_bond_that_stretches_most_ang", "gap_eV"], "rows": ["0.0 | -0.01 | 0.0 | 0.0 | 0.0 | 2.034 | 4.34", "0.8 | 2.41 | 1.1 | 1.1 | -0.5 | 2.058 | 4.26", "2.0 | 5.65 | 7.4 | 2.9 | -1.1 | 2.098 | 4.17", "4.0 | 10.1 | 28.3 | 5.8 | -2.1 | 2.171 | 4.04", "6.0 | 13.0 | 59.4 | 9.0 | -3.0 | 2.343 | 3.93", "8.0 | 14.6 | 97.1 | 12.2 | -3.8 | 2.575 | 3.8", "10.0 | 15.5 | 138.5 | 15.6 | -4.4 | 2.81 | 3.63", "12.0 | 16.4 | 182.7 | 18.4 | -5.6 | 2.982 | 3.53", "14.0 | 16.9 | 229.0 | 20.8 | -7.0 | 3.132 | 3.53", "15.2 | 17.0 | 257.8 | 22.6 | -7.6 | 3.21 | 3.56", "16.0 | 16.9 | 276.4 | 23.6 | -8.2 | 3.278 | 3.61", "16.5 | 16.8 | 288.1 | 24.3 | -8.4 | 3.315 | 3.65", "17.0 | 16.3 | 299.7 | 24.9 | -8.7 | 3.374 | 3.75", "18.0 | 8.98 | 320.4 | 26.1 | -9.4 | 3.755 | 4.26"]}, "tests_of_stability_r2SCAN": {"columns": ["strain_percent", "lowest_phonon", "stiffness_of_the_softest_long_wave_GPa"], "rows": ["4.0 | 3.20 THz at q = (0.5, -0.5, -0.5) | 46.0", "6.0 | 2.71 THz at q = (0.5, -0.5, -0.5) | 9.0", "8.0 | 2.36 THz at Γ | -15.0", "12.0 | 1.28 THz at Γ | -49.4"]}, "path_PBEsol_strain_percent_and_stress_GPa": "0.0 0.01; 0.8 2.29; 2.0 5.41; 4.0 9.61; 6.0 12.4; 8.0 13.7; 10.0 14.8; 12.0 15.8; 12.2 15.8; 12.5 15.8; 13.0 16.0; 14.0 16.3; 15.0 16.4; 16.0 16.3; 17.0 15.8; 18.0 13.4", "path_RPBE_strain_percent_and_stress_GPa": "0.0 -0.03; 0.8 1.89; 2.0 4.39; 4.0 7.36; 6.0 8.7; 8.0 9.75; 8.2 9.58; 8.5 9.56; 9.0 9.71; 10.0 10.1; 12.0 11.0; 12.9 11.3; 14.0 11.0", "at_the_highest_stress_r2SCAN": {"space_group": "Cc (9)", "stresses_xx_yy_zz_yz_xz_xy_GPa_tension_positive": [11.4, 22.7, 0.0, 0.0, 0.0, 4.46], "bonds_in_the_cell_with_their_lengths_unstrained_and_here_ang": ["2 Li–O: 2.03 to 3.21", "2 Ta–O: 2.07 to 2.73", "2 Li–O: 2.28 to 2.78", "2 Ta–O: 2.07 to 2.30", "2 Ta–O: 2.07 to 2.20", "2 Li–O: 2.03 to 2.11", "2 Li–O: 2.03 to 2.08", "2 more sets", "2 Ta–O: 1.92 to 1.84", "2 Li–O: 2.28 to 2.09", "2 Li–O: 2.28 to 1.98"], "structure": {"cell_ang": [[1.708, -5.299, 2.371], [-3.416, -5.299, 0.0], [1.708, -5.299, -2.371]], "atoms_ang": ["Li -0.393 -4.708 0.021", "Li -0.393 -12.657 -0.021", "Ta 0.180 -0.004 0.064", "Ta 0.180 -7.952 -0.064", "O 0.534 -5.973 -1.191", "O 1.418 -6.533 1.080", "O -1.739 -6.167 0.684", "O -1.175 -8.623 -1.181", "O -0.290 -9.183 1.291", "O 1.678 -8.817 -0.684"]}}, "gaps_there_on_HSE06's_mesh_eV": {"HSE06": 4.59, "r2SCAN": 3.58}, "notes_on_the_results": {"doubts": ["In PBEsol the structure changes abruptly, or the stress dips, just past 12.0% strain and 15.8 GPa, so its highest stress may be another form's.", "In RPBE the structure changes abruptly, or the stress dips, just past 8.0% strain and 9.75 GPa, so its highest stress may be another form's."]}, "run_times": ["r²SCAN relaxation of the crystal, in VASP (10 atoms): 512 s on 32 vCPUs (AMD EPYC).", "r²SCAN relaxations along the path, in VASP, 4 runs (10 atoms): 1,008 to 1,533 s each on 32 vCPUs (AMD EPYC, Intel Xeon).", "HSE06 single point at the peak, in VASP (10 atoms): 730 s on 32 vCPUs (AMD EPYC).", "r²SCAN single point at the peak, in VASP (10 atoms): 60 s on 32 vCPUs (Intel Xeon).", "r²SCAN phonons and stiffness of the unstrained crystal, in VASP (20 atoms): 1,441 s on 32 vCPUs (AMD EPYC).", "r²SCAN phonons and stiffness of the strained crystal, in VASP, 4 runs (20 atoms): 2,850 to 4,175 s each on 32 vCPUs (AMD EPYC, Intel Xeon).", "PBEsol relaxation of the crystal, in VASP (10 atoms): 180 s on 32 vCPUs (AMD EPYC).", "PBEsol relaxations along the path, in VASP, 3 runs (10 atoms): 401 to 1,584 s each on 32 vCPUs (AMD EPYC).", "RPBE relaxation of the crystal, in VASP (10 atoms): 203 s on 32 vCPUs (AMD EPYC).", "RPBE relaxations along the path, in VASP, 3 runs (10 atoms): 291 to 1,476 s each on 32 vCPUs (AMD EPYC)."]}